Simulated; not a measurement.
{"material": "Cmcm MgTi₂O₅(001) on R-3m LiCoO₂(0001)", "family": "junctions of semiconductors and insulators", "design": {"substrate": "LiCoO2", "film": "MgTi2O5", "fit": 1}, "method": "One abrupt interface between two stoichiometric slabs in vacuum, at 0 K, with the film strained to the substrate. Indices are on the axes of each space group's standard setting. Each crystal was relaxed beforehand in r²SCAN+rVV10 in VASP. The learned potential PET-MAD ranked its faces and endings, and with D3 chose the arrangement, and but for magnetic metals and some other magnets set the film's thinning and inner displacements and each slab's far face, which DFT holds as they are. r²SCAN+rVV10 in our DFT code (PAW, 480 eV, dipole correction) relaxed up to 6 Å on each side of the interface, and the same atoms of each slab alone, for up to three pairs of endings. The values are those of the pair with the highest work of separation less the cost of its two cuts, which is the potential's less what the bare slabs gain in DFT. Band edges are those of the unstrained bulk crystals in HSE06, plus any spin–orbit shift from r²SCAN in VASP, lined up by the atoms' potentials in each slab's middle, and followed to the interface along any field there.", "check_against_measurements": {"summary": "The valence offsets were compared with published measurements on 103 pairs, whatever face was measured, and the conduction offsets on 40, many of them derived from measured gaps. They were 0.91 and 0.93 eV off (root mean square). Half of the valence offsets were within 0.38 eV, but 19 missed by over 1 eV, and the worst by 3.9 eV. Sorted afterwards, those with a face that is said to be made neutral by a partly filled plane, or with a warning of a field, did no better than predicting no change, and those with a gap of over 6 eV were about 1.2 eV off. The work and the dipole are unchecked. About a fifth of the library was added after this comparison: most of its magnets, ordered alloys and semimetals, every crystal of over 24 atoms, and those with Pr, Nd or a noble gas.", "properties": {"valence offset": {"bar": "missed, with a mean error in a change of 0.92 eV, against a bar of 0.35 and 1.76 for predicting no change", "least_change_taken_as_resolved": "0.95 eV"}, "conduction offset": {"bar": "missed, with a mean error in a change of 0.70 eV, against a bar of 0.35 and 1.42 for predicting no change", "least_change_taken_as_resolved": "0.95 eV"}}}, "known_limit": "Our DFT code often warns that a k-mesh, which is shifted off Γ, lacks the crystal's symmetry. For 107 bulk crystals with that warning, the HSE06 gaps were within 0.1 eV of VASP's. Its effect on the slabs is untested.", "warnings": ["LiCoO₂ is taken to have no magnetic order, and so has no spin here, whether or not r²SCAN would give it a moment.", "Nothing tests how far the two crystals would react in time, or whether this interface could be grown. Other faces, endings or oxygen contents can give very different values."], "caution": "Some of these results are doubtful; see the notes after them.", "substrate": {"formula": "LiCoO2", "space_group": "R-3m", "lattice_lengths_A": [2.803, 2.803, 13.86], "face": "(0001)", "cells_in_the_ending": 2, "outer_planes_before_relaxing": "Li, O₂ at 1.3 Å, Co₂ at 2.3 Å", "on_the_relaxed_bare_face": "each element's outermost atom lies at a depth of 0.0 Å for Li, 0.9 Å for O and 1.9 Å for Co", "hse06_gap_eV": 4.25, "r2scan_rvv10_gap_without_spin_orbit_coupling_eV": 1.92, "spin_orbit_coupling_included": false, "bare_ionisation_energy_eV": 4.04, "bare_electron_affinity_eV": -0.21}, "film": {"formula": "MgTi2O5", "space_group": "Cmcm", "lattice_lengths_A": [3.732, 9.705, 9.969], "face": "(001)", "cells_in_the_ending": 1, "outer_planes_before_relaxing": "MgO, O at 1.4 Å, TiO at 1.8 Å", "on_the_relaxed_bare_face": "each element's outermost atom lies at a depth of 0.0 Å for O, 0.1 Å for Mg and 1.7 Å for Ti", "note": "The lattice lengths are the unstrained crystal's, and the bare levels the strained film's.", "hse06_gap_eV": 4.45, "r2scan_rvv10_gap_without_spin_orbit_coupling_eV": 3.23, "spin_orbit_coupling_included": false, "bare_ionisation_energy_eV": 6.24, "bare_electron_affinity_eV": 1.79}, "fit": "3 cells of MgTi₂O₅(001) on 8 of LiCoO₂(0001), with [310] along [1-540], in 54.4 Å² and 224 atoms; the film is strained by +0.2% and +0.1% in the plane and +0.0% along its normal", "values": {"valence_offset_eV": -1.47, "conduction_offset_eV": -1.27, "work_of_separation_J_per_m2": 1.48, "shortest_distance_across_A": 1.87, "interface_dipole_eV": 0.74, "alignment": "staggered (type II), with the lower conduction edge in MgTi₂O₅ and the higher valence edge in LiCoO₂"}, "standard_errors": {}, "definitions": {"valence_offset_eV": "The film's valence edge less the substrate's.", "conduction_offset_eV": "The film's conduction edge less the substrate's.", "work_of_separation_J_per_m2": "The energy to part the interface into two relaxed slabs, with the film still strained.", "shortest_distance_across_A": "The shortest distance between an atom of the substrate and one of the film.", "interface_dipole_eV": "How far joining raises the film's levels against the substrate's, from where a common vacuum level puts them."}, "search": ["the learned potential PET-MAD, with D3's dispersion, relaxed 32 placings of 2 pairs of endings, and has a work of separation of 1.65 J/m² for this one", "LiCoO₂(0001) is made neutral by a partly filled outer plane, and ends, before relaxing and in 2 cells of its face, in Li, O₂ at 1.3 Å, Co₂ at 2.3 Å", "MgTi₂O₅ ends, before relaxing and in one cell of its face, in MgO, O at 1.4 Å, TiO at 1.8 Å"], "other_endings": ["in the same DFT with MgTi₂O₅ ending in O, TiO at 0.5 Å, TiO at 1.8 Å, O at 2.3 Å, which ranks 0.45 J/m² behind: valence offset −2.13 eV, conduction offset −1.94 eV, dipole +1.88 eV and work of separation 1.02 J/m², with a bare ionisation energy of 8.05 eV for MgTi₂O₅ and O–Li nearest across (its joined cell's furthest atom, of Li, moved 0.35 Å; less sure, for next to no gap in the joined cell)"], "bonding": "shortest distance across 1.87 Å (O–Li, the film's atom first); contacts within 1.17 times their covalent radii and 0.7 Å of both atoms' shortest: O–Li 18.4 per nm² at 1.87–2.16 Å, Mg–O 11.0 per nm² at 2.08–2.39 Å, Mg–Li 1.8 per nm² at 2.55 Å, Ti–Li 1.8 per nm² at 2.68 Å, Mg–Co 1.8 per nm² at 2.77 Å", "structure": {"cell_A": [[-7.008, 2.428, 0.0], [-1.402, -7.283, 0.0], [0.0, 0.0, 51.2]], "symbols": "Li O O Co Co O O Li Li O O Co Co O O Li Li O O Co Co O O Li Li O O Co Co O O Li Li O O Co Co O O Li Li O O Co Co O O Li Li O O Co Co O O Li Li O O Co Co O O Li Li O O Co Co O O Li Li O O Co Co O O Li Li O O Co Co O O Li Li O O Co Co O O Li Li O O Co Co O O Li Li O O Co Co O O Li Li O O Co Co O O Li Li O O Co Co O O Li O Ti O O Ti O Mg O O Ti O O Ti O Mg O O Ti O O Ti O Mg O O Ti O O Ti O Mg O O Ti O O Ti O Mg O O Ti O O Ti O Mg O O Ti O O Ti O Mg O O Ti O O Ti O Mg O O Ti O O Ti O Mg O O Ti O O Ti O Mg O O Ti O O Ti O Mg O O Ti O O Ti O Mg O", "substrate_atoms": 128, "positions_from_the_learned_potential_A": [[-4.25, 0.78, 6.9], [-2.79, -4.85, 7.84], [-5.62, -4.87, 7.78], [-4.2, -5.66, 8.79], [-5.61, 1.61, 8.84], [-4.19, 0.82, 9.84], [-4.22, -4.06, 9.83], [-5.6, -4.86, 11.13], [-5.6, 0.0, 11.14], [-5.61, 1.62, 12.44], [-4.2, -5.66, 12.44], [-4.2, -4.05, 13.47], [-4.2, 0.81, 13.47], [-5.61, -4.86, 14.49], [-5.61, 0.0, 14.49], [-4.2, -5.66, 15.78], [-5.61, 1.62, 15.78], [-4.2, 0.81, 17.06], [-4.2, -4.05, 17.06], [-5.61, 0.0, 18.09], [-5.61, -4.86, 18.09], [-4.2, -5.66, 19.11], [-5.61, 1.62, 19.11], [-4.21, -4.03, 20.42], [-4.2, 0.81, 20.41], [-5.64, -4.84, 21.7], [-2.76, -4.84, 21.7], [-5.6, 1.61, 22.74], [-4.21, -5.68, 22.66], [-4.17, -4.13, 23.69], [-4.17, 0.78, 23.71], [-5.48, -3.93, 25.04], [-2.85, -1.64, 6.9], [-8.4, -4.85, 7.84], [-2.82, -0.01, 7.78], [-1.39, -0.81, 8.79], [-4.21, -0.81, 8.84], [-2.79, -1.61, 9.84], [-2.82, -6.48, 9.83], [-2.8, -0.0, 11.13], [-4.2, -2.43, 11.14], [-4.2, -0.81, 12.44], [-1.4, -0.81, 12.44], [-2.8, -6.47, 13.47], [-2.8, -1.62, 13.47], [-2.8, 0.0, 14.49], [-4.2, -2.43, 14.49], [-1.4, -0.81, 15.78], [-4.2, -0.81, 15.78], [-2.8, -1.62, 17.06], [-2.8, -6.47, 17.06], [-4.2, -2.43, 18.09], [-2.8, 0.0, 18.09], [-1.4, -0.81, 19.11], [-4.2, -0.81, 19.11], [-2.8, -6.48, 20.42], [-2.81, -1.62, 20.41], [-2.83, -0.03, 21.65], [-8.39, -4.84, 21.71], [-4.21, -0.81, 22.71], [-1.41, -0.81, 22.69], [-2.84, -6.47, 23.6], [-2.83, -1.57, 23.75], [-2.29, 0.12, 25.02], [-7.05, -4.07, 6.9], [-4.19, -2.42, 7.84], [-7.03, -2.44, 7.78], [-5.6, -3.23, 8.79], [-1.41, -5.67, 8.84], [-6.99, -4.04, 9.84], [-5.62, -1.63, 9.83], [-7.01, -2.43, 11.13], [-8.4, -4.85, 11.14], [-1.4, -5.66, 12.44], [-5.61, -3.24, 12.44], [-5.61, -1.62, 13.47], [-7.01, -4.05, 13.47], [-7.01, -2.43, 14.49], [-8.41, -4.86, 14.49], [-5.61, -3.24, 15.78], [-1.4, -5.66, 15.78], [-7.01, -4.05, 17.06], [-5.61, -1.62, 17.06], [-8.41, -4.86, 18.09], [-7.01, -2.43, 18.09], [-5.61, -3.24, 19.11], [-1.4, -5.66, 19.11], [-5.61, -1.62, 20.43], [-7.01, -4.05, 20.43], [-6.99, -2.42, 21.76], [-4.21, -2.45, 21.72], [-1.4, -5.67, 22.76], [-5.6, -3.25, 22.75], [-5.59, -1.62, 23.76], [-7.0, -4.1, 23.8], [-7.7, -2.99, 26.98], [-1.44, -4.07, 6.9], [-5.59, 0.01, 7.84], [-1.42, -2.44, 7.78], [-7.0, -0.81, 8.79], [-2.81, -3.24, 8.84], [-1.39, -4.04, 9.84], [-7.02, 0.8, 9.83], [-1.4, -2.43, 11.13], [-2.8, -4.85, 11.14], [-2.8, -3.24, 12.44], [-7.01, -0.81, 12.44], [-7.01, 0.81, 13.47], [-1.4, -4.05, 13.47], [-1.4, -2.43, 14.49], [-2.8, -4.86, 14.49], [-7.01, -0.81, 15.78], [-2.8, -3.24, 15.78], [-1.4, -4.05, 17.06], [-7.01, 0.81, 17.06], [-2.8, -4.86, 18.09], [-1.4, -2.43, 18.09], [-7.01, -0.81, 19.11], [-2.8, -3.24, 19.11], [-7.01, 0.8, 20.43], [-1.41, -4.04, 20.43], [-1.4, -2.45, 21.72], [-5.63, -0.01, 21.71], [-2.81, -3.23, 22.75], [-7.01, -0.81, 22.75], [-7.05, 0.86, 23.73], [-1.44, -4.04, 23.8], [-7.35, -0.59, 25.03], [-3.21, -0.39, 44.3], [-5.05, -3.62, 43.65], [-5.51, -1.73, 43.82], [-3.48, -2.71, 42.57], [-4.02, -0.87, 42.65], [-5.73, -4.02, 42.02], [-4.43, -3.26, 40.66], [-4.66, -1.24, 40.71], [-5.75, -3.96, 39.35], [-3.95, -0.83, 38.88], [-3.47, -2.7, 38.83], [-5.48, -1.69, 37.58], [-5.0, -3.55, 37.54], [-3.21, -0.42, 37.07], [-4.48, -1.12, 35.72], [-4.27, -3.15, 35.72], [-3.21, -0.42, 34.36], [-5.0, -3.55, 33.9], [-5.48, -1.69, 33.85], [-3.47, -2.7, 32.6], [-3.95, -0.83, 32.56], [-5.74, -3.96, 32.09], [-4.48, -3.27, 30.73], [-4.66, -1.23, 30.7], [-5.7, -4.06, 29.37], [-3.96, -0.83, 28.9], [-3.41, -2.66, 28.87], [-5.49, -1.72, 27.8], [-4.87, -3.54, 27.59], [-3.12, -0.34, 26.85], [-4.49, -1.14, 25.53], [-4.13, -3.04, 26.0], [-6.48, -4.44, 44.3], [-6.91, -0.38, 43.65], [-0.37, -0.92, 43.82], [-5.35, 0.52, 42.57], [-7.29, -4.92, 42.65], [-7.6, -0.79, 42.02], [-6.3, -0.02, 40.66], [-6.53, 2.0, 40.71], [-0.61, -3.15, 39.35], [-7.22, -4.88, 38.88], [-5.34, 0.54, 38.83], [-0.34, -0.88, 37.58], [-6.87, -0.32, 37.54], [-6.48, -4.47, 37.07], [-6.35, 2.11, 35.72], [-6.14, 0.08, 35.72], [-6.48, -4.47, 34.36], [-6.87, -0.32, 33.9], [-0.34, -0.88, 33.85], [-5.34, 0.54, 32.6], [-7.22, -4.87, 32.56], [-7.61, -0.73, 32.09], [-6.34, -0.05, 30.73], [-6.55, 2.01, 30.7], [-0.61, -3.16, 29.36], [-7.21, -4.89, 28.95], [-5.27, 0.56, 28.87], [-0.31, -0.87, 27.77], [-6.76, -0.26, 27.59], [-6.41, -4.35, 26.86], [-6.34, 2.04, 25.48], [-5.94, 0.15, 26.01], [-1.34, -3.63, 44.3], [-1.78, 0.43, 43.65], [-3.64, -4.96, 43.82], [-1.61, -5.95, 42.57], [-2.15, -4.11, 42.65], [-2.46, 0.02, 42.02], [-2.57, -6.5, 40.66], [-2.8, -4.47, 40.71], [-2.48, 0.09, 39.35], [-2.08, -4.07, 38.88], [-1.6, -5.94, 38.83], [-3.61, -4.93, 37.58], [-1.73, 0.49, 37.54], [-1.34, -3.66, 37.07], [-2.61, -4.36, 35.72], [-2.4, -6.39, 35.72], [-1.34, -3.66, 34.36], [-1.73, 0.49, 33.9], [-3.61, -4.93, 33.85], [-1.6, -5.94, 32.6], [-2.08, -4.07, 32.56], [-2.47, 0.08, 32.09], [-2.61, -6.52, 30.73], [-2.8, -4.49, 30.7], [-2.45, 0.05, 29.34], [-2.1, -4.04, 28.95], [-1.45, -5.85, 28.78], [-3.56, -4.93, 27.75], [-1.67, 0.49, 27.57], [-1.21, -3.62, 26.86], [-2.67, -4.32, 25.5], [-2.16, -6.27, 26.01]], "relaxed_positions_A": [[-4.25, 0.78, 6.9], [-2.79, -4.85, 7.84], [-5.62, -4.87, 7.78], [-4.2, -5.66, 8.79], [-5.61, 1.61, 8.84], [-4.19, 0.82, 9.84], [-4.22, -4.06, 9.83], [-5.6, -4.86, 11.13], [-5.6, 0.0, 11.14], [-5.61, 1.62, 12.44], [-4.2, -5.66, 12.44], [-4.2, -4.05, 13.47], [-4.2, 0.81, 13.47], [-5.61, -4.86, 14.49], [-5.61, 0.0, 14.49], [-4.2, -5.66, 15.78], [-5.61, 1.62, 15.78], [-4.2, 0.81, 17.06], [-4.2, -4.05, 17.06], [-5.61, 0.0, 18.09], [-5.61, -4.86, 18.09], [-4.2, -5.66, 19.11], [-5.61, 1.62, 19.11], [-4.2, -4.04, 20.4], [-4.2, 0.81, 20.39], [-5.64, -4.84, 21.69], [-2.76, -4.83, 21.69], [-5.6, 1.6, 22.73], [-4.21, -5.68, 22.66], [-4.17, -4.13, 23.7], [-4.17, 0.78, 23.72], [-5.5, -3.87, 25.02], [-2.85, -1.64, 6.9], [-8.4, -4.85, 7.84], [-2.82, -0.01, 7.78], [-1.39, -0.81, 8.79], [-4.21, -0.81, 8.84], [-2.79, -1.61, 9.84], [-2.82, -6.48, 9.83], [-2.8, -0.0, 11.13], [-4.2, -2.43, 11.14], [-4.2, -0.81, 12.44], [-1.4, -0.81, 12.44], [-2.8, -6.47, 13.47], [-2.8, -1.62, 13.47], [-2.8, 0.0, 14.49], [-4.2, -2.43, 14.49], [-1.4, -0.81, 15.78], [-4.2, -0.81, 15.78], [-2.8, -1.62, 17.06], [-2.8, -6.47, 17.06], [-4.2, -2.43, 18.09], [-2.8, 0.0, 18.09], [-1.4, -0.81, 19.11], [-4.2, -0.81, 19.11], [-2.8, -6.47, 20.4], [-2.81, -1.62, 20.4], [-2.83, -0.03, 21.64], [-8.39, -4.84, 21.7], [-4.21, -0.81, 22.7], [-1.42, -0.8, 22.68], [-2.83, -6.46, 23.59], [-2.83, -1.56, 23.76], [-2.27, 0.09, 24.99], [-7.05, -4.07, 6.9], [-4.19, -2.42, 7.84], [-7.03, -2.44, 7.78], [-5.6, -3.23, 8.79], [-1.41, -5.67, 8.84], [-6.99, -4.04, 9.84], [-5.62, -1.63, 9.83], [-7.01, -2.43, 11.13], [-8.4, -4.85, 11.14], [-1.4, -5.66, 12.44], [-5.61, -3.24, 12.44], [-5.61, -1.62, 13.47], [-7.01, -4.05, 13.47], [-7.01, -2.43, 14.49], [-8.41, -4.86, 14.49], [-5.61, -3.24, 15.78], [-1.4, -5.66, 15.78], [-7.01, -4.05, 17.06], [-5.61, -1.62, 17.06], [-8.41, -4.86, 18.09], [-7.01, -2.43, 18.09], [-5.61, -3.24, 19.11], [-1.4, -5.66, 19.11], [-5.61, -1.62, 20.41], [-7.01, -4.06, 20.41], [-6.99, -2.42, 21.75], [-4.22, -2.45, 21.71], [-1.4, -5.66, 22.74], [-5.6, -3.25, 22.73], [-5.6, -1.63, 23.77], [-7.0, -4.1, 23.8], [-7.71, -3.0, 26.94], [-1.44, -4.07, 6.9], [-5.59, 0.01, 7.84], [-1.42, -2.44, 7.78], [-7.0, -0.81, 8.79], [-2.81, -3.24, 8.84], [-1.39, -4.04, 9.84], [-7.02, 0.8, 9.83], [-1.4, -2.43, 11.13], [-2.8, -4.85, 11.14], [-2.8, -3.24, 12.44], [-7.01, -0.81, 12.44], [-7.01, 0.81, 13.47], [-1.4, -4.05, 13.47], [-1.4, -2.43, 14.49], [-2.8, -4.86, 14.49], [-7.01, -0.81, 15.78], [-2.8, -3.24, 15.78], [-1.4, -4.05, 17.06], [-7.01, 0.81, 17.06], [-2.8, -4.86, 18.09], [-1.4, -2.43, 18.09], [-7.01, -0.81, 19.11], [-2.8, -3.24, 19.11], [-7.01, 0.81, 20.4], [-1.41, -4.04, 20.41], [-1.4, -2.45, 21.71], [-5.64, -0.01, 21.7], [-2.81, -3.23, 22.74], [-7.01, -0.8, 22.73], [-7.05, 0.87, 23.74], [-1.43, -4.04, 23.8], [-7.32, -0.62, 25.01], [-3.19, -0.38, 44.28], [-5.03, -3.61, 43.63], [-5.49, -1.72, 43.8], [-3.47, -2.71, 42.54], [-4.01, -0.86, 42.62], [-5.72, -4.02, 41.99], [-4.42, -3.25, 40.63], [-4.65, -1.23, 40.69], [-5.73, -3.95, 39.32], [-3.94, -0.82, 38.85], [-3.46, -2.69, 38.8], [-5.47, -1.68, 37.56], [-4.99, -3.55, 37.51], [-3.19, -0.42, 37.04], [-4.47, -1.12, 35.69], [-4.25, -3.14, 35.69], [-3.2, -0.42, 34.33], [-4.99, -3.55, 33.87], [-5.47, -1.68, 33.82], [-3.46, -2.69, 32.57], [-3.94, -0.82, 32.53], [-5.73, -3.95, 32.06], [-4.45, -3.26, 30.7], [-4.64, -1.22, 30.7], [-5.7, -4.06, 29.36], [-3.94, -0.82, 28.85], [-3.41, -2.66, 28.86], [-5.51, -1.72, 27.83], [-4.87, -3.53, 27.58], [-3.14, -0.35, 26.87], [-4.47, -1.12, 25.44], [-4.13, -3.02, 26.0], [-6.46, -4.43, 44.28], [-6.9, -0.38, 43.63], [-0.36, -0.91, 43.8], [-5.34, 0.53, 42.54], [-7.28, -4.91, 42.62], [-7.59, -0.78, 41.99], [-6.29, -0.02, 40.63], [-6.52, 2.01, 40.69], [-0.6, -3.14, 39.32], [-7.21, -4.87, 38.85], [-5.33, 0.54, 38.8], [-0.33, -0.87, 37.56], [-6.86, -0.31, 37.51], [-6.46, -4.46, 37.04], [-6.34, 2.12, 35.69], [-6.12, 0.09, 35.69], [-6.47, -4.46, 34.33], [-6.86, -0.31, 33.87], [-0.33, -0.87, 33.82], [-5.33, 0.54, 32.57], [-7.21, -4.87, 32.53], [-7.6, -0.72, 32.06], [-6.31, -0.04, 30.7], [-6.53, 2.02, 30.69], [-0.61, -3.15, 29.36], [-7.19, -4.89, 28.91], [-5.27, 0.56, 28.87], [-0.32, -0.88, 27.75], [-6.75, -0.26, 27.58], [-6.43, -4.35, 26.87], [-6.34, 2.03, 25.42], [-5.93, 0.14, 26.01], [-1.32, -3.62, 44.28], [-1.76, 0.43, 43.63], [-3.63, -4.96, 43.8], [-1.6, -5.94, 42.54], [-2.14, -4.1, 42.62], [-2.45, 0.03, 41.99], [-2.55, -6.49, 40.63], [-2.78, -4.47, 40.69], [-2.46, 0.09, 39.32], [-2.07, -4.06, 38.85], [-1.59, -5.93, 38.8], [-3.6, -4.92, 37.56], [-1.72, 0.5, 37.51], [-1.33, -3.65, 37.04], [-2.6, -4.35, 35.69], [-2.39, -6.38, 35.69], [-1.33, -3.65, 34.33], [-1.72, 0.5, 33.87], [-3.6, -4.92, 33.82], [-1.59, -5.93, 32.57], [-2.07, -4.06, 32.53], [-2.46, 0.09, 32.06], [-2.59, -6.51, 30.69], [-2.78, -4.47, 30.69], [-2.44, 0.05, 29.33], [-2.08, -4.02, 28.91], [-1.46, -5.86, 28.77], [-3.58, -4.93, 27.73], [-1.66, 0.5, 27.56], [-1.23, -3.63, 26.87], [-2.7, -4.32, 25.43], [-2.16, -6.28, 26.0]], "largest_force_eV_per_A": 0.023}, "notes_on_the_results": {"warnings": ["LiCoO₂'s bare levels, and so the dipole, are those of its partly filled plane, and may be far from a real surface's. So may the line-up, where the crystals hardly bond.", "The joined cell has rearranged, moving an atom of Li in LiCoO₂ by 2.1 Å, and another search could end elsewhere.", "The crystals have begun to react or mix, and the values include that. These atoms have lost at least half of their shortest bonds to their own crystal, and are bonded to the other: 1 Li of LiCoO₂ (from O to O)."]}, "run_times": ["structure search with the learned potential PET-MAD and D3 (224 atoms): 361 s on 16 vCPUs (Intel Xeon).", "r²SCAN+rVV10 potentials and edges of a bulk crystal in our DFT code, 2 runs (4 to 16 atoms): 6 to 15 s each on 16 vCPUs (AMD EPYC, Intel Xeon).", "HSE06 band edges of a bulk crystal in our DFT code, 2 runs (4 to 16 atoms): 6 to 21 s each on 16 vCPUs (AMD EPYC, Intel Xeon).", "r²SCAN+rVV10 relaxation of a slab in our DFT code, 5 runs (96 to 224 atoms): 60 to 566 s each on 16 vCPUs (Intel Xeon).", "r²SCAN+rVV10 single point of a slab in our DFT code, 5 runs (96 to 224 atoms): 86 to 473 s each on 16 vCPUs (Intel Xeon)."]}